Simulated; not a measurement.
{"title": "B dissolved in CoAl, between its sites and at its vacancies", "series": ["B in intermetallic compounds, at vacancies", "B in intermetallic compounds, between the sites", "Light impurities in CoAl, at Al vacancies", "Light impurities in CoAl, at Co vacancies", "Light impurities in CoAl, between the sites"], "method": "Plane-wave PAW DFT in VASP 6.6.1, in a neutral periodic cell of the ideal crystal, of fixed size, with no spin–orbit coupling. The supercells have no spin, though PBEsol tested the guest's main structures for a moment. The learned potentials PET-MAD-S 1.6 and PET-OMat-S 1.0 proposed structures and shaped the optimiser's steps, and give none of the values. r²SCAN relaxed them with quicker settings: a coarse 2×2×2 k-mesh, a smearing of 0.2 eV, a cutoff of 400 eV, and softer PAW datasets, some with fewer semicore shells. Those also gave the guest's force constants, by central differences with the host held still. Its final energies are single points at 500 eV, with the recommended or harder datasets, on a 5×5×5 mesh in the coarse mesh's density (Harris's energy), extrapolated from a smearing of 0.1 eV to none. For those each structure was given any symmetry that it had within 0.1 Å, and stretched to those datasets' lattice, which was relaxed at 800 eV. r²SCAN+rVV10, PBEsol and RPBE gave single points at those structures on the coarse mesh, stretched to each one's own lattice (for r²SCAN+rVV10 only to first order, by the pressure), and take r²SCAN's correction for the mesh and its force constants. Each relaxed its own gases and elements.", "search": "Each potential relaxed the guest from starts all over the crystal and within 2.8 Å of each vacancy, and shook the lowest forms. Forms with a neighbour of another element in the vacancy, and the guest at that neighbour's site, were also sought. r²SCAN screened the unlike low ones by single points, and relaxed the likeliest. A lower form can be missed, and the guest meets no other defect or guest. Twenty random cases were searched again, harder and from another seed but with the same potentials. They gave no lower interstitial, and one trap that was 0.04 eV lower. ", "definitions": "A solution energy is that of putting one guest atom in the crystal, in the lowest form found, and is positive where that costs energy. It's static unless it has the zero-point energies, of the guest and the gas alone. At a vacancy the guest may take the empty site or lie beside it, and the removed atom joins its own pure element (face-centred cubic Al; hexagonal close-packed Co), so those energies are lower in a crystal that is poor in that element, and the sites are not for one equilibrium. A binding energy is that gained when an interstitial guest meets a vacancy that is already there. A solubility is the guests per host atom in equilibrium with 1 bar of each named gas, for an ideal gas and guests that don't meet. Above about −2 it only says how far the guest's activity must fall for the solution to be dilute, and any compound that the guest forms with the host would cap it. Values at a temperature count the guest's own harmonic vibrations and its equivalent places, but not the host's vibrations, expansion, melting or changes of phase, which can be worth a decade or two. A relaxation volume is the defect's swelling of the crystal at a fixed shape: the rise in the cell's pressure times its volume, over the bulk modulus for an even scaling of the perfect crystal. A free crystal's can differ much where the crystal is anisotropic or its atoms shift under pressure, and a small one even in sign. The strain energy is roughly what the even swelling would release, and hasn't been taken off.", "known_errors": "We found no sound measurement for this sort of guest and host, so these values are unchecked. In tests, a still finer mesh moved solution and binding energies by up to 0.07 eV (6%) in eight cases, harder datasets at 600 eV by up to 0.04 eV (1%) in six, and a self-consistent density moved five solution energies by up to 0.03 eV (1%). Seventeen metals' vacancies were within 3% of a second program's. The fine mesh's own correction can be 0.6 eV (20 to 60%), so the other methods, which borrow it, aren't wholly independent. The cell's size wasn't tested. Relaxation volumes come from the coarse mesh, and were up to 12% off for five interstitials, and probably about 20% for copper's vacancy, though one doubtful test gave 50%.", "doubts": ["In tests with spin in another program, r²SCAN gave this crystal moments, alone or around a vacancy, which are probably an error of that functional. These runs leave them out."], "host": {"name": "CoAl", "structure": "CsCl type", "space_group": "Pm-3m (221)", "r²SCAN lattice constants, Å": [2.822, 2.822, 2.822], "r²SCAN bulk modulus, under a uniform stretch with no relaxation, GPa": 198, "supercell": "108 sites, about 12 Å or more from their images", "formation energy, eV per atom": {"r²SCAN": -0.57, "r²SCAN+rVV10": -0.56, "PBEsol": -0.63, "RPBE": -0.58}, "r²SCAN mean Bader charges, e": {"Co": -2.05, "Al": 2.05}}, "forms": {"as an interstitial": {"solution energy, eV": {"from α-rhombohedral B": {"static": {"r²SCAN": 3.45, "r²SCAN+rVV10": 3.49, "PBEsol": 3.21, "RPBE": 3.0}}, "from B₂H₆, leaving H₂": {"static": {"r²SCAN": 3.58, "r²SCAN+rVV10": 3.52, "PBEsol": 3.26, "RPBE": 3.14}, "with zero-point energies": {"r²SCAN": 3.28, "r²SCAN+rVV10": 3.22, "PBEsol": 2.97, "RPBE": 2.85}}}, "agreement": "r²SCAN, r²SCAN+rVV10, PBEsol and RPBE put the static solution energy from α-rhombohedral B from 3.00 to 3.49 eV, a spread of 14% of r²SCAN's value.", "log₁₀ of the solubility in this form": {"under B₂H₆ and H₂": {"100 °C": {"r²SCAN": -40.8, "r²SCAN+rVV10": -40.0, "PBEsol": -36.7, "RPBE": -35.0}, "400 °C": {"r²SCAN": -20.3, "r²SCAN+rVV10": -19.9, "PBEsol": -18.1, "RPBE": -17.1}, "800 °C": {"r²SCAN": -10.7, "r²SCAN+rVV10": -10.5, "PBEsol": -9.4, "RPBE": -8.8}}}, "r²SCAN's lowest form": {"form": "The guest lies 1.41 Å from the nearest site, which is one of Co.", "guest's nearest atoms' distances, Å": {"Co": [1.72, 1.72], "Al": [2.1, 2.1, 2.1, 2.1]}, "guest's Bader charge, e": -1.36, "guest's Bader volume, Å³": 11.0, "quanta of the guest's vibrations, meV": [75, 75, 129], "relaxation volume, Å³": 12.5, "strain energy of the fixed cell, eV": 0.08, "atoms around the guest (x y z from it, Å)": "Co 0.00 0.00 1.72; Co 0.00 0.00 -1.72; Al -1.49 -1.49 0.00; Al 1.49 1.49 0.00; Al -1.49 1.49 0.00; Al 1.49 -1.49 0.00; Co -2.81 0.00 -1.44; Co 0.00 -2.81 -1.44; Co -2.81 0.00 1.44; Co 0.00 -2.81 1.44; Co 0.00 2.81 -1.44; Co 2.81 0.00 -1.44; Co 0.00 2.81 1.44; Co 2.81 0.00 1.44"}}, "at the Al vacancy": {"lone vacancy's formation energy, eV": {"r²SCAN": 3.24, "r²SCAN+rVV10": 3.32, "PBEsol": 3.2, "RPBE": 2.81}, "solution energy, with the making of the vacancy, eV": {"from α-rhombohedral B": {"static": {"r²SCAN": 2.25, "r²SCAN+rVV10": 2.22, "PBEsol": 1.92, "RPBE": 2.04}}, "from B₂H₆, leaving H₂": {"static": {"r²SCAN": 2.37, "r²SCAN+rVV10": 2.25, "PBEsol": 1.97, "RPBE": 2.17}, "with zero-point energies": {"r²SCAN": 1.97, "r²SCAN+rVV10": 1.84, "PBEsol": 1.57, "RPBE": 1.78}}}, "binding energy, eV": {"static": {"r²SCAN": 4.44, "r²SCAN+rVV10": 4.59, "PBEsol": 4.49, "RPBE": 3.77}, "with zero-point energies": {"r²SCAN": 4.55, "r²SCAN+rVV10": 4.69, "PBEsol": 4.59, "RPBE": 3.87}}, "agreement": "r²SCAN, r²SCAN+rVV10, PBEsol and RPBE put the static binding energy from 3.77 to 4.59 eV, a spread of 18% of r²SCAN's value.", "log₁₀ of the vacancies per host atom that would trap half of the guests": {"100 °C": {"r²SCAN": -62.0, "r²SCAN+rVV10": -63.9, "PBEsol": -62.6, "RPBE": -52.9}, "400 °C": {"r²SCAN": -34.9, "r²SCAN+rVV10": -36.0, "PBEsol": -35.3, "RPBE": -29.9}, "800 °C": {"r²SCAN": -22.5, "r²SCAN+rVV10": -23.2, "PBEsol": -22.7, "RPBE": -19.3}}, "in r²SCAN": {"form": "The guest is on a site of Al, 0.0 Å from its centre.", "guest's nearest atoms' distances, Å": {"Co": [2.33, 2.33, 2.33, 2.33, 2.33, 2.33, 2.33, 2.33], "Al": [2.83, 2.83, 2.83, 2.83, 2.83, 2.83]}, "guest's Bader charge, e": -0.32, "guest's Bader volume, Å³": 9.3, "quanta of the guest's vibrations, meV": [24, 24, 24], "relaxation volume, Å³": -7.6, "strain energy of the fixed cell, eV": 0.03, "atoms around the guest (x y z from it, Å)": "Co 1.34 -1.34 -1.34; Co -1.34 1.34 -1.34; Co 1.34 1.34 1.34; Co -1.34 -1.34 -1.34; Co 1.34 -1.34 1.34; Co -1.34 1.34 1.34; Co -1.34 -1.34 1.34; Co 1.34 1.34 -1.34; Al 0.00 -2.83 0.00; Al 0.00 0.00 2.83; Al -2.83 0.00 0.00; Al 0.00 0.00 -2.83; Al 2.83 0.00 0.00; Al 0.00 2.83 0.00"}}, "at the Co vacancy": {"lone vacancy's formation energy, eV": {"r²SCAN": 1.02, "r²SCAN+rVV10": 1.07, "PBEsol": 1.1, "RPBE": 0.94}, "solution energy, with the making of the vacancy, eV": {"from α-rhombohedral B": {"static": {"r²SCAN": 3.02, "r²SCAN+rVV10": 3.0, "PBEsol": 2.97, "RPBE": 2.9}}, "from B₂H₆, leaving H₂": {"static": {"r²SCAN": 3.14, "r²SCAN+rVV10": 3.03, "PBEsol": 3.03, "RPBE": 3.04}, "with zero-point energies": {"r²SCAN": 2.75, "r²SCAN+rVV10": 2.64, "PBEsol": 2.64, "RPBE": 2.66}}}, "binding energy, eV": {"static": {"r²SCAN": 1.46, "r²SCAN+rVV10": 1.56, "PBEsol": 1.34, "RPBE": 1.03}, "with zero-point energies": {"r²SCAN": 1.55, "r²SCAN+rVV10": 1.65, "PBEsol": 1.43, "RPBE": 1.13}}, "agreement": "r²SCAN, r²SCAN+rVV10, PBEsol and RPBE put the static binding energy from 1.03 to 1.56 eV, a spread of 36% of r²SCAN's value.", "log₁₀ of the vacancies per host atom that would trap half of the guests": {"100 °C": {"r²SCAN": -21.2, "r²SCAN+rVV10": -22.6, "PBEsol": -19.6, "RPBE": -15.5}, "400 °C": {"r²SCAN": -12.2, "r²SCAN+rVV10": -12.9, "PBEsol": -11.3, "RPBE": -9.0}, "800 °C": {"r²SCAN": -8.0, "r²SCAN+rVV10": -8.5, "PBEsol": -7.5, "RPBE": -6.1}}, "in r²SCAN": {"form": "The guest is on a site of Co, 0.0 Å from its centre.", "guest's nearest atoms' distances, Å": {"Al": [2.41, 2.41, 2.41, 2.41, 2.41, 2.41, 2.41, 2.41], "Co": [2.84, 2.84, 2.84, 2.84, 2.84, 2.84]}, "guest's Bader charge, e": -1.79, "guest's Bader volume, Å³": 15.2, "quanta of the guest's vibrations, meV": [33, 33, 33], "relaxation volume, Å³": -1.4, "strain energy of the fixed cell, eV": 0.0, "atoms around the guest (x y z from it, Å)": "Al -1.39 1.39 1.39; Al 1.39 -1.39 1.39; Al -1.39 -1.39 -1.39; Al -1.39 -1.39 1.39; Al 1.39 1.39 -1.39; Al 1.39 1.39 1.39; Al -1.39 1.39 -1.39; Al 1.39 -1.39 -1.39; Co 0.00 0.00 2.84; Co -2.84 0.00 0.00; Co 0.00 -2.84 0.00; Co 0.00 2.84 0.00; Co 0.00 0.00 -2.84; Co 2.84 0.00 0.00"}}}, "run_times": ["a perfect crystal, relaxed in r²SCAN in VASP, 5 runs (1 to 12 atoms): 50 to 417 s each on 32 vCPUs (AMD EPYC, Intel Xeon).", "a perfect crystal, relaxed in PBEsol in VASP, 4 runs (1 to 12 atoms): 21 to 209 s each on 32 vCPUs (AMD EPYC, Intel Xeon).", "a perfect crystal, relaxed in RPBE in VASP, 4 runs (1 to 12 atoms): 27 to 324 s each on 32 vCPUs (AMD EPYC).", "a perfect crystal, relaxed in r²SCAN+rVV10 in VASP, 4 runs (1 to 12 atoms): 52 to 400 s each on 32 vCPUs (AMD EPYC, Intel Xeon).", "a reference gas, relaxed in r²SCAN in VASP, with its vibrations, 2 runs (2 to 8 atoms): 197 to 926 s each on 16 vCPUs (AMD EPYC).", "a reference gas, relaxed in PBEsol in VASP, with its vibrations, 2 runs (2 to 8 atoms): 195 to 347 s each on 16 vCPUs (AMD EPYC).", "a reference gas, relaxed in RPBE in VASP, with its vibrations, 2 runs (2 to 8 atoms): 90 to 338 s each on 16 vCPUs (AMD EPYC).", "a reference gas, relaxed in r²SCAN+rVV10 in VASP, with its vibrations, 2 runs (2 to 8 atoms): 550 to 2,376 s each on 16 vCPUs (AMD EPYC).", "single points in r²SCAN and r²SCAN+rVV10 in VASP, with Bader charges by critic2, and r²SCAN's levels on the fine mesh, 7 runs (107 to 109 atoms): 1,360 to 3,441 s each on 32 vCPUs (AMD EPYC, Intel Xeon).", "a PBEsol single point in VASP, on the coarse mesh, 7 runs (107 to 109 atoms): 536 to 718 s each on 16 vCPUs (AMD EPYC, Intel Xeon).", "a RPBE single point in VASP, on the coarse mesh, 7 runs (107 to 109 atoms): 557 to 759 s each on 16 vCPUs (AMD EPYC, Intel Xeon).", "a search for forms and paths with the learned potential PET-MAD-S 1.6, which only proposes structures (109 atoms): 1,426 s on 8 vCPUs (AMD EPYC).", "a search for forms and paths with the learned potential PET-OMat-S 1.0, which only proposes structures (109 atoms): 397 s on 8 vCPUs (Intel Xeon).", "the choice of the next runs, with any further paths from the learned potential PET-MAD-S 1.6, 3 runs: 2 s each on 4 vCPUs (AMD EPYC, Intel Xeon).", "a r²SCAN single point in VASP, to screen a proposed structure, 6 runs (107 to 109 atoms): 732 to 2,596 s each on 16 vCPUs (AMD EPYC).", "a r²SCAN relaxation in VASP, with the guest's force constants, 3 runs (108 to 109 atoms): 1,504 to 2,458 s each on 32 vCPUs (AMD EPYC, Intel Xeon).", "a r²SCAN search for a saddle in VASP, with the guest's force constants and a descent to its ends (109 atoms): 3,313 s on 32 vCPUs (AMD EPYC).", "PBEsol single points in VASP, with and without spin, 4 runs (108 to 109 atoms): 1,579 to 1,876 s each on 16 vCPUs (AMD EPYC).", "a search for single sites' forms with the learned potential PET-MAD-S 1.6, which only proposes structures, 2 runs (107 atoms): 185 to 326 s each on 4 vCPUs (AMD EPYC).", "a search for single sites' forms with the learned potential PET-OMat-S 1.0, which only proposes structures, 2 runs (107 atoms): 152 to 244 s each on 4 vCPUs (AMD EPYC).", "a r²SCAN relaxation in VASP, 3 runs (107 atoms): 760 to 1,330 s each on 32 vCPUs (AMD EPYC).", "a search for the guest's forms at a vacancy with the learned potential PET-MAD-S 1.6, which only proposes structures, 4 runs (108 atoms): 143 to 276 s each on 8 vCPUs (AMD EPYC, Intel Xeon).", "a search for the guest's forms at a vacancy with the learned potential PET-OMat-S 1.0, which only proposes structures, 2 runs (108 atoms): 81 to 101 s each on 8 vCPUs (Intel Xeon)."]}